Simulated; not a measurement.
{"series": "On α-PdCl₂(110), one Pd atom takes one N₂H₄ after another", "what_changes": "their number", "about": "These values are gathered from the members' own records, and the series may have further members that aren't given here. A pair of members is compared in the methods that have both. The methods disagree on it if two put it in opposite orders, each by more than any stated margin, and it's otherwise too close to tell if one is within that margin. Signs are counted likewise. A percentage is null where the mean size is within the margin. Agreement between methods doesn't show that they're right.", "quantities": [{"quantity": "the energy to take up the last ligand, in eV", "methods_and_checks": ["A model of a step in thermal atomic layer etching. Materials and reagents are varied systematically, so this pair needn't be a known or workable etch. Each value is the energy of its equation's right side less the left, so a large positive one is a very unfavourable step. What isn't in square brackets is a gas. Each gas is the one written molecule, though some would condense or form dimers, as those of Al and Ga do strongly. Plane-wave PAW DFT, with no zero-point terms. Learned potentials proposed the structures, r²SCAN+rVV10 converged them, and any other method is a single point on those. RPBE has no dispersion term, so can put a state that dispersion binds, as it does a large adsorbed molecule, far too high. This sort of step hasn't been checked against measurements on surfaces. With two or more ligands on the atom, one search alone can miss a far lower form. "], "members": [{"member": "1", "note": "[surface] + N₂H₄ → [Pd with 1 N₂H₄].", "r²SCAN+rVV10": -0.91, "HSE06-D3(BJ)": -0.69, "rev-vdW-DF2": -0.88}, {"member": "2", "note": "[Pd with 1 N₂H₄] + N₂H₄ → [Pd with 2 N₂H₄]. With 2 N₂H₄, the Pd atom has moved 2.0 Å from its site, and is already partly removed.", "r²SCAN+rVV10": -1.8, "HSE06-D3(BJ)": -1.71, "rev-vdW-DF2": -1.66}]}, {"quantity": "the energy for the atom to leave with its ligands, in eV", "methods_and_checks": ["A model of a step in thermal atomic layer etching. Materials and reagents are varied systematically, so this pair needn't be a known or workable etch. Each value is the energy of its equation's right side less the left, so a large positive one is a very unfavourable step. What isn't in square brackets is a gas. Each gas is the one written molecule, though some would condense or form dimers, as those of Al and Ga do strongly. Plane-wave PAW DFT, with no zero-point terms. Learned potentials proposed the structures, r²SCAN+rVV10 converged them, and any other method is a single point on those. RPBE has no dispersion term, so can put a state that dispersion binds, as it does a large adsorbed molecule, far too high. This sort of step hasn't been checked against measurements on surfaces. With two or more ligands on the atom, one search alone can miss a far lower form. "], "members": [{"member": "1", "note": "[Pd with 1 N₂H₄] → [vacancy] + PdCl₂(N₂H₄). In r²SCAN+rVV10 the vacancy can heal by 1.3 eV.", "r²SCAN+rVV10": 4.1, "HSE06-D3(BJ)": 4.28, "rev-vdW-DF2": 3.56}, {"member": "2", "note": "[Pd with 2 N₂H₄] → [vacancy] + PdCl₂(N₂H₄)₂. With 2 N₂H₄, the Pd atom has moved 2.0 Å from its site, and is already partly removed. In r²SCAN+rVV10 the vacancy can heal by 1.3 eV.", "r²SCAN+rVV10": 3.78, "HSE06-D3(BJ)": 4.0, "rev-vdW-DF2": 3.24, "RPBE": 0.69}]}, {"quantity": "the energy of the whole removal from this site, in eV", "methods_and_checks": ["A model of a step in thermal atomic layer etching. Materials and reagents are varied systematically, so this pair needn't be a known or workable etch. Each value is the energy of its equation's right side less the left, so a large positive one is a very unfavourable step. What isn't in square brackets is a gas. Each gas is the one written molecule, though some would condense or form dimers, as those of Al and Ga do strongly. Plane-wave PAW DFT, with no zero-point terms. Learned potentials proposed the structures, r²SCAN+rVV10 converged them, and any other method is a single point on those. RPBE has no dispersion term, so can put a state that dispersion binds, as it does a large adsorbed molecule, far too high. This sort of step hasn't been checked against measurements on surfaces. With two or more ligands on the atom, one search alone can miss a far lower form. "], "members": [{"member": "1", "note": "[surface] + N₂H₄ → [vacancy] + PdCl₂(N₂H₄). In r²SCAN+rVV10 the vacancy can heal by 1.3 eV.", "r²SCAN+rVV10": 3.19, "HSE06-D3(BJ)": 3.58, "rev-vdW-DF2": 2.67, "RPBE": 0.81}, {"member": "2", "note": "[surface] + 2 N₂H₄ → [vacancy] + PdCl₂(N₂H₄)₂. In r²SCAN+rVV10 the vacancy can heal by 1.3 eV.", "r²SCAN+rVV10": 1.07, "HSE06-D3(BJ)": 1.6, "rev-vdW-DF2": 0.69, "RPBE": -0.75}], "agreement": {"margin": 0.03, "all methods but RPBE": {"on_each_member's_sign": {"agree": 2, "disagree": 0}, "on_each_pair's_order": {"agree": 1, "disagree": 0}}, "all methods": {"on_each_member's_sign": {"agree": 1, "disagree": 1}, "on_each_pair's_order": {"agree": 1, "disagree": 0}}, "HSE06-D3(BJ) against r²SCAN+rVV10": {"on_each_member's_sign": {"agree": 2, "disagree": 0}, "on_each_pair's_order": {"agree": 1, "disagree": 0}, "mean_difference": 0.46, "mean_absolute_difference_as_percent_of_the_mean_size": 21.6, "mean_absolute_difference_in_changes_between_members_as_percent_of_their_mean_size": 6.6}, "rev-vdW-DF2 against r²SCAN+rVV10": {"on_each_member's_sign": {"agree": 2, "disagree": 0}, "on_each_pair's_order": {"agree": 1, "disagree": 0}, "mean_difference": -0.45, "mean_absolute_difference_as_percent_of_the_mean_size": 21.1, "mean_absolute_difference_in_changes_between_members_as_percent_of_their_mean_size": 6.6}, "RPBE against r²SCAN+rVV10": {"on_each_member's_sign": {"agree": 1, "disagree": 1}, "on_each_pair's_order": {"agree": 1, "disagree": 0}, "mean_difference": -2.1, "mean_absolute_difference_as_percent_of_the_mean_size": 98.6, "mean_absolute_difference_in_changes_between_members_as_percent_of_their_mean_size": 26.4}}}, {"quantity": "the energy of the whole removal from the bulk crystal, in eV", "methods_and_checks": ["A model of a step in thermal atomic layer etching. Materials and reagents are varied systematically, so this pair needn't be a known or workable etch. Each value is the energy of its equation's right side less the left, so a large positive one is a very unfavourable step. What isn't in square brackets is a gas. Each gas is the one written molecule, though some would condense or form dimers, as those of Al and Ga do strongly. Plane-wave PAW DFT, with no zero-point terms. Learned potentials proposed the structures, r²SCAN+rVV10 converged them, and any other method is a single point on those. RPBE has no dispersion term, so can put a state that dispersion binds, as it does a large adsorbed molecule, far too high. This sort of step hasn't been checked against measurements on surfaces. With two or more ligands on the atom, one search alone can miss a far lower form. "], "members": [{"member": "1", "note": "[Pd's share of the crystal] + N₂H₄ → PdCl₂(N₂H₄).", "r²SCAN+rVV10": 0.89, "HSE06-D3(BJ)": 1.04, "rev-vdW-DF2": 0.74, "RPBE": -0.08}, {"member": "2", "note": "[Pd's share of the crystal] + 2 N₂H₄ → PdCl₂(N₂H₄)₂.", "r²SCAN+rVV10": -1.22, "HSE06-D3(BJ)": -0.94, "rev-vdW-DF2": -1.24, "RPBE": -1.64}], "agreement": {"margin": 0.03, "all methods but RPBE": {"on_each_member's_sign": {"agree": 2, "disagree": 0}, "on_each_pair's_order": {"agree": 1, "disagree": 0}}, "all methods": {"on_each_member's_sign": {"agree": 1, "disagree": 1}, "on_each_pair's_order": {"agree": 1, "disagree": 0}}, "HSE06-D3(BJ) against r²SCAN+rVV10": {"on_each_member's_sign": {"agree": 2, "disagree": 0}, "on_each_pair's_order": {"agree": 1, "disagree": 0}, "mean_difference": 0.215, "mean_absolute_difference_as_percent_of_the_mean_size": 20.4, "mean_absolute_difference_in_changes_between_members_as_percent_of_their_mean_size": 6.2}, "rev-vdW-DF2 against r²SCAN+rVV10": {"on_each_member's_sign": {"agree": 2, "disagree": 0}, "on_each_pair's_order": {"agree": 1, "disagree": 0}, "mean_difference": -0.085, "mean_absolute_difference_as_percent_of_the_mean_size": 8.1, "mean_absolute_difference_in_changes_between_members_as_percent_of_their_mean_size": 6.2}, "RPBE against r²SCAN+rVV10": {"on_each_member's_sign": {"agree": 1, "disagree": 1}, "on_each_pair's_order": {"agree": 1, "disagree": 0}, "mean_difference": -0.695, "mean_absolute_difference_as_percent_of_the_mean_size": 65.9, "mean_absolute_difference_in_changes_between_members_as_percent_of_their_mean_size": 26.1}}}]}